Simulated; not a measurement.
{"material": "P2₁/m V₂O₅(001) on P4₂/nmc ZrO₂(101)", "family": "junctions of semiconductors and insulators", "design": {"substrate": "ZrO2 P4_2/nmc", "film": "V2O5", "fit": 1}, "method": "One abrupt interface between two stoichiometric slabs in vacuum, at 0 K, with the film strained to the substrate. Indices are on the axes of each space group's standard setting. Each crystal was relaxed beforehand in r²SCAN+rVV10 in VASP. The learned potential PET-MAD ranked its faces and endings, and with D3 chose the arrangement, and but for magnetic metals and some other magnets set the film's thinning and inner displacements and each slab's far face, which DFT holds as they are. r²SCAN+rVV10 in our DFT code (PAW, 480 eV, dipole correction) relaxed up to 6 Å on each side of the interface, and the same atoms of each slab alone, for up to three pairs of endings. The values are those of the pair with the highest work of separation less the cost of its two cuts, which is the potential's less what the bare slabs gain in DFT. Band edges are those of the unstrained bulk crystals in HSE06, plus any spin–orbit shift from r²SCAN in VASP, lined up by the atoms' potentials in each slab's middle, and followed to the interface along any field there.", "check_against_measurements": {"summary": "The valence offsets were compared with published measurements on 103 pairs, whatever face was measured, and the conduction offsets on 40, many of them derived from measured gaps. They were 0.91 and 0.93 eV off (root mean square). Half of the valence offsets were within 0.38 eV, but 19 missed by over 1 eV, and the worst by 3.9 eV. Sorted afterwards, those with a face that is said to be made neutral by a partly filled plane, or with a warning of a field, did no better than predicting no change, and those with a gap of over 6 eV were about 1.2 eV off. The work and the dipole are unchecked. About a fifth of the library was added after this comparison: most of its magnets, ordered alloys and semimetals, every crystal of over 24 atoms, and those with Pr, Nd or a noble gas.", "properties": {"valence offset": {"bar": "missed, with a mean error in a change of 0.92 eV, against a bar of 0.35 and 1.76 for predicting no change", "least_change_taken_as_resolved": "0.95 eV"}, "conduction offset": {"bar": "missed, with a mean error in a change of 0.70 eV, against a bar of 0.35 and 1.42 for predicting no change", "least_change_taken_as_resolved": "0.95 eV"}}}, "warnings": ["Nothing tests how far the two crystals would react in time, or whether this interface could be grown. Other faces, endings or oxygen contents can give very different values."], "caution": "Some of these results are doubtful; see the notes after them.", "substrate": {"formula": "ZrO2", "space_group": "P4_2/nmc", "lattice_lengths_A": [3.596, 3.596, 5.201], "face": "(101)", "cells_in_the_ending": 1, "outer_planes_before_relaxing": "O₂, Zr₂ at 0.9 Å, O₂ at 1.6 Å, O₂ at 3.1 Å", "on_the_relaxed_bare_face": "each element's outermost atom lies at a depth of 0.0 Å for O and 0.8 Å for Zr", "hse06_gap_eV": 5.69, "r2scan_rvv10_gap_without_spin_orbit_coupling_eV": 4.58, "spin_orbit_coupling_included": true, "bare_ionisation_energy_eV": 8.26, "bare_electron_affinity_eV": 2.57}, "film": {"formula": "V2O5", "space_group": "P2_1/m", "lattice_lengths_A": [6.248, 3.549, 6.996], "face": "(001)", "cells_in_the_ending": 1, "outer_planes_before_relaxing": "O, VO at 1.5 Å, O₂ at 2.2 Å, V at 2.8 Å", "on_the_relaxed_bare_face": "each element's outermost atom lies at a depth of 0.0 Å for O and 1.5 Å for V", "note": "The lattice lengths are the unstrained crystal's, and the bare levels the strained film's.", "hse06_gap_eV": 2.83, "r2scan_rvv10_gap_without_spin_orbit_coupling_eV": 1.75, "spin_orbit_coupling_included": false, "bare_ionisation_energy_eV": 9.78, "bare_electron_affinity_eV": 6.95}, "fit": "1 cell of V₂O₅(001) on 1 of ZrO₂(101), with [010] along [010], in 22.7 Å² and 84 atoms; the film is strained by +1.3% and +1.2% in the plane and +0.0% along its normal", "values": {"valence_offset_eV": -1.42, "conduction_offset_eV": -4.28, "work_of_separation_J_per_m2": 0.53, "shortest_distance_across_A": 2.3, "interface_dipole_eV": 0.1, "alignment": "staggered (type II), with the lower conduction edge in V₂O₅ and the higher valence edge in ZrO₂"}, "standard_errors": {}, "definitions": {"valence_offset_eV": "The film's valence edge less the substrate's.", "conduction_offset_eV": "The film's conduction edge less the substrate's.", "work_of_separation_J_per_m2": "The energy to part the interface into two relaxed slabs, with the film still strained.", "shortest_distance_across_A": "The shortest distance between an atom of the substrate and one of the film.", "interface_dipole_eV": "How far joining raises the film's levels against the substrate's, from where a common vacuum level puts them."}, "search": ["the learned potential PET-MAD, with D3's dispersion, relaxed 32 placings, and has a work of separation of 0.82 J/m² for this one", "ZrO₂ ends, before relaxing and in one cell of its face, in O₂, Zr₂ at 0.9 Å, O₂ at 1.6 Å, O₂ at 3.1 Å", "V₂O₅ ends, before relaxing and in one cell of its face, in O, VO at 1.5 Å, O₂ at 2.2 Å, V at 2.8 Å"], "other_endings": [], "bonding": "shortest distance across 2.30 Å (O–Zr, the film's atom first); contacts within 1.17 times their covalent radii and 0.7 Å of both atoms' shortest: O–Zr 4.4 per nm² at 2.30 Å", "structure": {"cell_A": [[3.596, 0.0, 0.0], [0.0, 6.323, 0.0], [0.0, 0.0, 56.0]], "symbols": "O O Zr Zr O O O O Zr Zr O O O O Zr Zr O O O O Zr Zr O O O O Zr Zr O O O O Zr Zr O O O O Zr Zr O O O O V O O V O O V O O V O O O O V O O V O O V O O V O O O O V O O V O O V O O V O O", "substrate_atoms": 42, "positions_from_the_learned_potential_A": [[1.78, 5.76, 7.14], [0.0, 2.26, 7.35], [0.02, 4.58, 8.09], [1.79, 1.31, 7.97], [1.8, 3.7, 8.66], [3.59, 0.11, 8.92], [1.79, 1.54, 10.05], [0.0, 4.3, 10.32], [0.0, 0.29, 10.97], [1.8, 3.41, 10.91], [1.8, 5.74, 11.54], [3.59, 2.17, 11.82], [1.8, 3.61, 13.0], [0.0, 0.02, 13.3], [0.0, 2.33, 13.89], [1.8, 5.49, 13.89], [1.8, 1.47, 14.48], [0.0, 4.21, 14.78], [1.8, 5.66, 15.96], [0.0, 2.07, 16.26], [0.0, 4.37, 16.85], [1.8, 1.21, 16.85], [1.8, 3.52, 17.44], [0.0, 6.25, 17.73], [1.8, 1.38, 18.92], [0.0, 4.11, 19.21], [0.0, 0.09, 19.81], [1.8, 3.26, 19.81], [1.8, 5.56, 20.4], [0.0, 1.97, 20.69], [1.8, 3.43, 21.85], [3.6, 6.13, 22.13], [3.59, 2.13, 22.8], [1.8, 5.3, 22.75], [1.8, 1.27, 23.3], [3.59, 4.01, 23.64], [1.79, 5.49, 24.78], [3.59, 1.78, 25.08], [3.59, 4.23, 25.7], [1.8, 0.97, 25.78], [1.79, 3.3, 26.25], [3.59, 6.03, 26.58], [0.01, 5.15, 48.86], [3.58, 2.92, 47.49], [0.0, 4.74, 47.36], [1.79, 4.8, 46.75], [3.58, 0.38, 46.66], [3.57, 1.89, 46.08], [1.78, 2.2, 45.66], [3.58, 4.15, 45.14], [1.78, 4.47, 44.74], [1.78, 5.98, 44.16], [3.58, 1.55, 44.04], [1.79, 1.61, 43.44], [1.79, 3.42, 43.34], [3.59, 5.14, 41.91], [1.79, 1.27, 41.91], [3.59, 3.0, 40.49], [3.59, 4.81, 40.37], [1.79, 4.89, 39.77], [3.59, 0.48, 39.73], [3.59, 1.95, 39.08], [1.79, 2.24, 38.65], [3.59, 4.22, 38.18], [1.79, 4.51, 37.75], [1.79, 5.98, 37.1], [3.59, 1.57, 37.06], [1.79, 1.64, 36.46], [1.79, 3.45, 36.34], [3.59, 5.18, 34.92], [1.79, 1.31, 34.92], [3.59, 3.01, 33.49], [3.58, 4.84, 33.4], [1.79, 4.88, 32.79], [3.58, 0.45, 32.68], [3.58, 1.97, 32.12], [1.79, 2.27, 31.66], [3.59, 4.24, 31.15], [1.8, 4.58, 30.8], [1.79, 6.07, 30.22], [3.59, 1.66, 30.09], [1.78, 1.77, 29.54], [1.79, 3.52, 29.34], [1.78, 1.3, 28.01]], "relaxed_positions_A": [[1.78, 5.76, 7.14], [0.0, 2.26, 7.35], [0.02, 4.58, 8.09], [1.79, 1.31, 7.97], [1.8, 3.7, 8.66], [3.59, 0.11, 8.92], [1.79, 1.54, 10.05], [0.0, 4.3, 10.32], [0.0, 0.29, 10.97], [1.8, 3.41, 10.91], [1.8, 5.74, 11.54], [3.59, 2.17, 11.82], [1.8, 3.61, 13.0], [0.0, 0.02, 13.3], [0.0, 2.33, 13.89], [1.8, 5.49, 13.89], [1.8, 1.47, 14.48], [0.0, 4.21, 14.78], [1.8, 5.66, 15.96], [0.0, 2.07, 16.26], [0.0, 4.37, 16.85], [1.8, 1.21, 16.85], [1.8, 3.52, 17.44], [0.0, 6.25, 17.73], [1.8, 1.38, 18.92], [0.0, 4.11, 19.21], [0.0, 0.09, 19.81], [1.8, 3.26, 19.81], [1.8, 5.56, 20.4], [0.0, 1.97, 20.69], [1.8, 3.41, 21.87], [3.6, 6.16, 22.16], [3.6, 2.13, 22.78], [1.8, 5.29, 22.74], [1.8, 1.29, 23.37], [3.59, 4.03, 23.64], [1.79, 5.48, 24.79], [3.6, 1.85, 25.11], [3.6, 4.22, 25.7], [1.8, 0.99, 25.71], [1.8, 3.34, 26.3], [3.59, 6.06, 26.58], [0.01, 5.19, 48.85], [3.58, 2.97, 47.48], [0.0, 4.79, 47.35], [1.79, 4.85, 46.75], [3.58, 0.43, 46.65], [3.57, 1.94, 46.07], [1.78, 2.25, 45.66], [3.58, 4.2, 45.13], [1.78, 4.51, 44.73], [1.78, 6.02, 44.15], [3.58, 1.59, 44.03], [1.79, 1.66, 43.43], [1.79, 3.46, 43.33], [3.59, 5.19, 41.91], [1.79, 1.32, 41.9], [3.58, 3.05, 40.48], [3.59, 4.86, 40.36], [1.79, 4.94, 39.76], [3.58, 0.53, 39.72], [3.59, 2.0, 39.07], [1.79, 2.29, 38.64], [3.58, 4.27, 38.17], [1.78, 4.55, 37.74], [1.79, 6.02, 37.09], [3.58, 1.62, 37.05], [1.79, 1.69, 36.45], [1.79, 3.5, 36.33], [3.59, 5.23, 34.91], [1.79, 1.36, 34.91], [3.59, 3.03, 33.51], [3.59, 4.88, 33.39], [1.79, 4.9, 32.8], [3.59, 0.47, 32.69], [3.59, 2.0, 32.13], [1.79, 2.3, 31.66], [3.59, 4.22, 31.19], [1.79, 4.54, 30.77], [1.79, 6.06, 30.2], [3.59, 1.65, 30.09], [1.78, 1.7, 29.53], [1.79, 3.51, 29.35], [1.79, 1.3, 27.99]], "largest_force_eV_per_A": 0.035}, "notes_on_the_results": {"warnings": ["The slab of ZrO₂ carries a field, by which its levels are put 0.13 eV higher at the interface than in its middle. The values are less sure for that.", "The joined cell has next to no gap in r²SCAN, so the offsets depend on how the states there are filled."]}, "run_times": ["structure search with the learned potential PET-MAD and D3 (84 atoms): 196 s on 16 vCPUs (AMD EPYC).", "r²SCAN+rVV10 potentials and edges of a bulk crystal in our DFT code, 2 runs (6 to 14 atoms): 4 to 6 s each on 16 vCPUs (AMD EPYC).", "HSE06 band edges of a bulk crystal in our DFT code, 2 runs (6 to 14 atoms): 6 to 11 s each on 16 vCPUs (AMD EPYC).", "r²SCAN+rVV10 relaxation of a slab in our DFT code, 3 runs (42 to 84 atoms): 59 to 306 s each on 16 vCPUs (AMD EPYC).", "r²SCAN+rVV10 single point of a slab in our DFT code, 3 runs (42 to 84 atoms): 22 to 75 s each on 16 vCPUs (AMD EPYC)."]}